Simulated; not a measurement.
{"formula": "V3MoS6", "space_group": "P6_322", "property": "Bader charges", "method": {"name": "r²SCAN, with Bader's analysis of the density", "program": "our DFT code", "known_error": "In our tests on over 100 crystals, our DFT code's and VASP's mean charges of an element differed by 0.01 e in the median, and by about 0.3 e at most, in perchlorates, where our DFT code's match a calculation with all the electrons."}, "notes": ["A Bader charge is not an oxidation state: in a salt it's usually smaller, and in an alloy it also counts how the atoms share the space.", "Our own script averages the atoms' charges, and gives any maximum of the density on a bond between two like atoms of a non-metal or metalloid to those atoms.", "Electrons between the atoms, as in an electride, count as an atom's unless the density has a maximum there.", "The remaining notes are on the crystal's structure and ground state.", "r²SCAN can give a metal moments that are too large, or that the real one lacks, and can choose the wrong order."], "caution": "The crystal's structure or ground state is in some doubt; see the notes after the results.", "structure": {"cell": {"a": 5.575, "c": 12.04}, "sites": [["Mo", "2c", "1/3", "2/3", 0.25], ["V", "2a", 0, 0, 0], ["V", "4f", "1/3", "2/3", 0.5017], ["S", "12i", 0.0014, 0.334, 0.1212]], "relaxed_in": "r²SCAN", "starting_structure": "a guess, made by putting other elements into a known structure and scaling its cell"}, "values": {"mean_charges_e": {"V": 1.4, "Mo": 1.32, "S": -0.92}, "mean_basin_volumes_Å3": {"Mo": 13.7, "V": 9.3, "S": 20.1}}, "ground_state": {"method": "r²SCAN", "program": "our DFT code", "energy_above_hull_meV_per_atom": 183, "magnetic_order": "antiferromagnetic"}, "notes_on_the_results": {"notes": ["The remaining notes are on the crystal's structure and ground state.", "The ground state's bands, in r²SCAN, touch or overlap only slightly, and that functional can close a real gap."]}, "run_times": {"this_property": ["Our DFT code, r²SCAN single point with Bader charges (40 atoms, 200 k-points, spin-polarised): 8.8 min on 16 vCPUs (AMD EPYC)."]}}